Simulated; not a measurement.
{"material": "F-43m InAs(110) on P2/c ScNbO₄(110)", "family": "junctions of semiconductors and insulators", "design": {"substrate": "ScNbO4", "film": "InAs", "fit": 1}, "method": "One abrupt interface between two stoichiometric slabs in vacuum, at 0 K, with the film strained to the substrate. Indices are on the axes of each space group's standard setting. Each crystal was relaxed beforehand in r²SCAN+rVV10 in VASP. The learned potential PET-MAD ranked its faces and endings, and with D3 chose the arrangement, and but for magnetic metals and some other magnets set the film's thinning and inner displacements and each slab's far face, which DFT holds as they are. r²SCAN+rVV10 in our DFT code (PAW, 480 eV, dipole correction) relaxed up to 6 Å on each side of the interface, and the same atoms of each slab alone, for up to three pairs of endings. The values are those of the pair with the highest work of separation less the cost of its two cuts, which is the potential's less what the bare slabs gain in DFT. Band edges are those of the unstrained bulk crystals in HSE06, plus any spin–orbit shift from r²SCAN in VASP, lined up by the atoms' potentials in each slab's middle, and followed to the interface along any field there.", "check_against_measurements": {"summary": "The valence offsets were compared with published measurements on 103 pairs, whatever face was measured, and the conduction offsets on 40, many of them derived from measured gaps. They were 0.91 and 0.93 eV off (root mean square). Half of the valence offsets were within 0.38 eV, but 19 missed by over 1 eV, and the worst by 3.9 eV. Sorted afterwards, those with a face that is said to be made neutral by a partly filled plane, or with a warning of a field, did no better than predicting no change, and those with a gap of over 6 eV were about 1.2 eV off. The work and the dipole are unchecked. About a fifth of the library was added after this comparison: most of its magnets, ordered alloys and semimetals, every crystal of over 24 atoms, and those with Pr, Nd or a noble gas.", "properties": {"valence offset": {"bar": "missed, with a mean error in a change of 0.92 eV, against a bar of 0.35 and 1.76 for predicting no change", "least_change_taken_as_resolved": "0.95 eV"}, "conduction offset": {"bar": "missed, with a mean error in a change of 0.70 eV, against a bar of 0.35 and 1.42 for predicting no change", "least_change_taken_as_resolved": "0.95 eV"}}}, "known_limit": "Our DFT code often warns that a k-mesh, which is shifted off Γ, lacks the crystal's symmetry. For 107 bulk crystals with that warning, the HSE06 gaps were within 0.1 eV of VASP's. Its effect on the slabs is untested.", "warnings": ["Nothing tests how far the two crystals would react in time, or whether this interface could be grown. Other faces, endings or oxygen contents can give very different values."], "caution": "Some of these results are doubtful; see the notes after them.", "substrate": {"formula": "ScNbO4", "space_group": "P2/c", "lattice_lengths_A": [4.818, 5.673, 5.089], "face": "(110)", "cells_in_the_ending": 1, "outer_planes_before_relaxing": "ScNbO₂, O₂ at 0.8 Å, O₂ at 2.0 Å, ScNbO₂ at 2.7 Å", "on_the_relaxed_bare_face": "each element's outermost atom lies at a depth of 0.0 Å for O, 0.6 Å for Sc and 0.7 Å for Nb", "hse06_gap_eV": 5.14, "r2scan_rvv10_gap_without_spin_orbit_coupling_eV": 4.0, "spin_orbit_coupling_included": true, "bare_ionisation_energy_eV": 8.0, "bare_electron_affinity_eV": 2.87}, "film": {"formula": "InAs", "space_group": "F-43m", "lattice_lengths_A": [6.088, 6.088, 6.088], "face": "(110)", "cells_in_the_ending": 1, "outer_planes_before_relaxing": "InAs, InAs at 2.2 Å", "on_the_relaxed_bare_face": "each element's outermost atom lies at a depth of 0.0 Å for As and 0.7 Å for In", "note": "The lattice lengths are the unstrained crystal's, and the bare levels the strained film's.", "hse06_gap_eV": 0.29, "r2scan_rvv10_gap_without_spin_orbit_coupling_eV": 0.12, "spin_orbit_coupling_included": true, "bare_ionisation_energy_eV": 5.08, "bare_electron_affinity_eV": 4.78}, "fit": "3 cells of InAs(110) on 2 of ScNbO₄(110), with [1-1-2] along [1-10], in 75.7 Å² and 186 atoms; the film is strained by −0.1% and −3.6% in the plane and +1.6% along its normal", "values": {"valence_offset_eV": 3.45, "conduction_offset_eV": -1.4, "work_of_separation_J_per_m2": 0.47, "shortest_distance_across_A": 2.1, "interface_dipole_eV": 0.52, "alignment": "straddling (type I), with the lower conduction edge in InAs and the higher valence edge in InAs"}, "standard_errors": {}, "definitions": {"valence_offset_eV": "The film's valence edge less the substrate's.", "conduction_offset_eV": "The film's conduction edge less the substrate's.", "work_of_separation_J_per_m2": "The energy to part the interface into two relaxed slabs, with the film still strained.", "shortest_distance_across_A": "The shortest distance between an atom of the substrate and one of the film.", "interface_dipole_eV": "How far joining raises the film's levels against the substrate's, from where a common vacuum level puts them."}, "search": ["the learned potential PET-MAD, with D3's dispersion, relaxed 32 placings, and has a work of separation of 0.47 J/m² for this one", "ScNbO₄ ends, before relaxing and in one cell of its face, in ScNbO₂, O₂ at 0.8 Å, O₂ at 2.0 Å, ScNbO₂ at 2.7 Å", "InAs ends, before relaxing and in one cell of its face, in InAs, InAs at 2.2 Å"], "other_endings": [], "bonding": "shortest distance across 2.10 Å (In–O, the film's atom first); contacts within 1.17 times their covalent radii and 0.7 Å of both atoms' shortest: In–O 2.6 per nm² at 2.10–2.28 Å, As–Sc 1.3 per nm² at 2.82 Å, As–Nb 1.3 per nm² at 2.91 Å", "structure": {"cell_A": [[-0.096, 7.442, 0.0], [-10.178, 0.0, 0.0], [0.0, 0.0, 56.0]], "symbols": "O O Sc Nb O O O O Nb Sc O O O O Sc Nb O O O O Nb Sc O O O O Sc Nb O O O O Nb Sc O O O O Sc Nb O O O O Nb Sc O O O O Sc Nb O O O O Nb Sc O O O O Sc Nb O O O O Nb Sc O O O O Sc Nb O O O O Nb Sc O O O O Sc Nb O O O O Nb Sc O O O O Sc Nb O O O O Nb Sc O O O O Sc Nb O O O O Nb Sc O O In As In As In As In As In As In As In As In As In As In As In As In As In As In As In As In As In As In As In As In As In As In As In As In As In As In As In As In As In As In As In As In As In As", "substrate_atoms": 120, "positions_from_the_learned_potential_A": [[-0.77, 4.29, 6.85], [-1.26, 0.84, 6.8], [-1.01, 6.29, 7.43], [-1.27, 2.58, 7.53], [-2.99, 2.98, 7.92], [-4.33, 6.88, 8.03], [-0.38, 2.3, 9.17], [-1.99, 5.98, 9.16], [-3.66, 6.91, 9.75], [-3.69, 3.16, 9.8], [-2.83, 1.18, 10.0], [-4.59, 4.99, 10.03], [-0.2, 7.29, 10.82], [-1.94, 3.67, 10.87], [-1.11, 1.62, 11.09], [-1.12, 5.34, 11.1], [-2.72, 6.35, 11.6], [-4.48, 2.64, 11.72], [-0.35, 5.28, 12.81], [-2.07, 1.58, 12.9], [-3.67, 2.6, 13.42], [-3.72, 6.32, 13.42], [-2.9, 4.3, 13.64], [-4.61, 0.67, 13.68], [-0.19, 2.95, 14.51], [-2.0, 6.76, 14.55], [-1.18, 4.74, 14.77], [-1.13, 1.01, 14.77], [-2.73, 2.04, 15.28], [-4.54, 5.78, 15.38], [-0.35, 0.96, 16.48], [-2.16, 4.7, 16.58], [-3.77, 5.72, 17.09], [-3.72, 2.0, 17.09], [-3.0, 7.42, 17.31], [-4.71, 3.79, 17.35], [-0.29, 6.06, 18.18], [-2.0, 2.43, 18.22], [-1.18, 0.42, 18.44], [-1.22, 4.13, 18.44], [-2.83, 5.16, 18.96], [-4.54, 1.45, 19.05], [-0.41, 4.06, 20.14], [-2.11, 0.42, 20.27], [-3.78, 1.41, 20.76], [-3.85, 5.07, 20.77], [-2.96, 3.08, 20.98], [-4.82, 6.88, 21.01], [-0.11, 1.75, 22.11], [-2.13, 5.51, 21.87], [-1.19, 3.54, 22.03], [-1.34, 7.18, 22.08], [-2.86, 0.76, 22.63], [-4.6, 4.43, 22.81], [-0.71, 7.2, 23.82], [-2.0, 3.52, 23.87], [-3.64, 4.03, 24.4], [-3.8, 0.43, 24.35], [-3.47, 5.95, 25.08], [-4.36, 2.34, 24.78], [-5.86, 4.29, 6.85], [-6.35, 0.84, 6.8], [-6.1, 6.29, 7.43], [-6.36, 2.58, 7.53], [-8.08, 2.98, 7.92], [-9.42, 6.88, 8.03], [-5.47, 2.3, 9.17], [-7.08, 5.98, 9.16], [-8.75, 6.91, 9.75], [-8.78, 3.16, 9.8], [-7.92, 1.18, 10.0], [-9.68, 4.99, 10.03], [-5.28, 7.29, 10.82], [-7.03, 3.67, 10.87], [-6.2, 1.62, 11.09], [-6.21, 5.34, 11.1], [-7.81, 6.35, 11.6], [-9.57, 2.64, 11.72], [-5.44, 5.28, 12.81], [-7.16, 1.58, 12.9], [-8.76, 2.6, 13.42], [-8.81, 6.32, 13.42], [-7.99, 4.3, 13.64], [-9.7, 0.67, 13.68], [-5.28, 2.95, 14.51], [-7.09, 6.76, 14.55], [-6.26, 4.74, 14.77], [-6.22, 1.01, 14.77], [-7.82, 2.04, 15.28], [-9.63, 5.78, 15.38], [-5.44, 0.96, 16.48], [-7.25, 4.7, 16.58], [-8.86, 5.72, 17.09], [-8.81, 2.0, 17.09], [-8.08, 7.42, 17.31], [-9.8, 3.79, 17.35], [-5.37, 6.06, 18.18], [-7.09, 2.43, 18.22], [-6.26, 0.42, 18.44], [-6.31, 4.13, 18.44], [-7.92, 5.16, 18.96], [-9.63, 1.45, 19.05], [-5.57, 4.08, 20.18], [-7.28, 0.36, 20.23], [-8.81, 1.44, 20.74], [-8.89, 5.15, 20.73], [-8.07, 3.15, 20.94], [-9.88, 6.95, 21.04], [-5.35, 1.75, 21.84], [-7.24, 5.55, 22.0], [-6.38, 3.5, 22.18], [-6.4, 7.26, 22.13], [-7.8, 1.02, 22.58], [-9.75, 4.65, 22.64], [-5.61, 7.21, 23.77], [-7.33, 3.6, 23.96], [-8.66, 4.89, 24.16], [-9.16, 0.84, 24.07], [-8.25, 6.68, 24.49], [-9.63, 4.34, 25.57], [-7.07, 0.81, 48.46], [-6.22, 5.95, 49.2], [-6.88, 4.93, 46.84], [-9.48, 4.91, 46.71], [-6.83, 1.17, 44.53], [-6.11, 6.12, 44.59], [-6.87, 4.92, 42.38], [-9.47, 4.91, 42.38], [-6.82, 1.19, 40.2], [-6.09, 6.15, 40.2], [-6.87, 4.92, 38.01], [-6.05, 2.43, 38.01], [-6.82, 1.19, 35.82], [-6.09, 6.15, 35.82], [-6.87, 4.92, 33.64], [-9.47, 4.91, 33.64], [-6.86, 1.17, 31.49], [-6.07, 6.14, 31.47], [-6.84, 4.97, 29.25], [-9.43, 4.97, 29.39], [-7.01, 0.85, 27.55], [-6.26, 5.95, 26.91], [-3.74, 5.77, 48.46], [-2.79, 3.47, 49.2], [-3.45, 2.45, 46.84], [-6.05, 2.43, 46.71], [-3.5, 6.13, 44.53], [-2.68, 3.63, 44.59], [-3.45, 2.43, 42.38], [-6.05, 2.43, 42.38], [-3.5, 6.16, 40.2], [-2.67, 3.67, 40.2], [-3.45, 2.43, 38.01], [-2.72, 7.39, 38.01], [-3.5, 6.16, 35.82], [-2.67, 3.67, 35.82], [-3.45, 2.43, 33.64], [-6.05, 2.43, 33.64], [-3.46, 6.15, 31.45], [-2.68, 3.64, 31.46], [-3.46, 2.41, 29.26], [-6.05, 2.45, 29.35], [-3.7, 5.87, 27.33], [-2.68, 3.52, 27.09], [-0.31, 3.29, 48.46], [-9.55, 0.99, 49.2], [-0.13, 7.41, 46.84], [-2.72, 7.39, 46.71], [-0.08, 3.65, 44.53], [-9.44, 1.15, 44.59], [-0.12, 7.4, 42.38], [-2.72, 7.39, 42.38], [-0.07, 3.68, 40.2], [-9.42, 1.19, 40.2], [-0.12, 7.4, 38.01], [-9.47, 4.91, 38.01], [-0.07, 3.68, 35.82], [-9.42, 1.19, 35.82], [-0.12, 7.4, 33.64], [-2.72, 7.39, 33.64], [-0.08, 3.66, 31.48], [-9.46, 1.16, 31.4], [-0.15, 7.41, 29.13], [-2.73, 7.38, 29.23], [-0.13, 3.59, 27.39], [-9.47, 1.17, 26.88]], "relaxed_positions_A": [[-0.77, 4.29, 6.85], [-1.26, 0.84, 6.8], [-1.01, 6.29, 7.43], [-1.27, 2.58, 7.53], [-2.99, 2.98, 7.92], [-4.33, 6.88, 8.03], [-0.38, 2.3, 9.17], [-1.99, 5.98, 9.16], [-3.66, 6.91, 9.75], [-3.69, 3.16, 9.8], [-2.83, 1.18, 10.0], [-4.59, 4.99, 10.03], [-0.2, 7.29, 10.82], [-1.94, 3.67, 10.87], [-1.11, 1.62, 11.09], [-1.12, 5.34, 11.1], [-2.72, 6.35, 11.6], [-4.48, 2.64, 11.72], [-0.35, 5.28, 12.81], [-2.07, 1.58, 12.9], [-3.67, 2.6, 13.42], [-3.72, 6.32, 13.42], [-2.9, 4.3, 13.64], [-4.61, 0.67, 13.68], [-0.19, 2.95, 14.51], [-2.0, 6.76, 14.55], [-1.18, 4.74, 14.77], [-1.13, 1.01, 14.77], [-2.73, 2.04, 15.28], [-4.54, 5.78, 15.38], [-0.35, 0.96, 16.48], [-2.16, 4.7, 16.58], [-3.77, 5.72, 17.09], [-3.72, 2.0, 17.09], [-3.0, 7.42, 17.31], [-4.71, 3.79, 17.35], [-0.29, 6.06, 18.18], [-2.0, 2.43, 18.22], [-1.18, 0.42, 18.44], [-1.22, 4.13, 18.44], [-2.83, 5.16, 18.96], [-4.54, 1.45, 19.05], [-0.4, 4.07, 20.13], [-2.11, 0.42, 20.26], [-3.78, 1.39, 20.76], [-3.85, 5.06, 20.79], [-2.97, 3.07, 20.98], [-4.82, 6.87, 21.01], [-0.14, 1.75, 22.05], [-2.12, 5.52, 21.86], [-1.19, 3.54, 22.03], [-1.33, 7.19, 22.07], [-2.87, 0.74, 22.64], [-4.6, 4.44, 22.81], [-0.69, 7.22, 23.81], [-2.01, 3.52, 23.86], [-3.64, 4.03, 24.41], [-3.77, 0.42, 24.39], [-3.47, 5.94, 25.1], [-4.36, 2.34, 24.79], [-5.86, 4.29, 6.85], [-6.35, 0.84, 6.8], [-6.1, 6.29, 7.43], [-6.36, 2.58, 7.53], [-8.08, 2.98, 7.92], [-9.42, 6.88, 8.03], [-5.47, 2.3, 9.17], [-7.08, 5.98, 9.16], [-8.75, 6.91, 9.75], [-8.78, 3.16, 9.8], [-7.92, 1.18, 10.0], [-9.68, 4.99, 10.03], [-5.28, 7.29, 10.82], [-7.03, 3.67, 10.87], [-6.2, 1.62, 11.09], [-6.21, 5.34, 11.1], [-7.81, 6.35, 11.6], [-9.57, 2.64, 11.72], [-5.44, 5.28, 12.81], [-7.16, 1.58, 12.9], [-8.76, 2.6, 13.42], [-8.81, 6.32, 13.42], [-7.99, 4.3, 13.64], [-9.7, 0.67, 13.68], [-5.28, 2.95, 14.51], [-7.09, 6.76, 14.55], [-6.26, 4.74, 14.77], [-6.22, 1.01, 14.77], [-7.82, 2.04, 15.28], [-9.63, 5.78, 15.38], [-5.44, 0.96, 16.48], [-7.25, 4.7, 16.58], [-8.86, 5.72, 17.09], [-8.81, 2.0, 17.09], [-8.08, 7.42, 17.31], [-9.8, 3.79, 17.35], [-5.37, 6.06, 18.18], [-7.09, 2.43, 18.22], [-6.26, 0.42, 18.44], [-6.31, 4.13, 18.44], [-7.92, 5.16, 18.96], [-9.63, 1.45, 19.05], [-5.57, 4.08, 20.17], [-7.27, 0.35, 20.23], [-8.81, 1.43, 20.74], [-8.88, 5.15, 20.75], [-8.06, 3.13, 20.95], [-9.87, 6.93, 21.02], [-5.36, 1.74, 21.82], [-7.25, 5.54, 22.02], [-6.37, 3.49, 22.2], [-6.39, 7.25, 22.14], [-7.82, 0.98, 22.58], [-9.75, 4.63, 22.65], [-5.59, 7.22, 23.76], [-7.35, 3.54, 23.96], [-8.66, 4.86, 24.18], [-9.13, 0.81, 24.14], [-8.25, 6.65, 24.52], [-9.65, 4.3, 25.56], [-7.07, 0.81, 48.49], [-6.22, 5.95, 49.23], [-6.88, 4.92, 46.87], [-9.48, 4.91, 46.74], [-6.84, 1.17, 44.56], [-6.11, 6.11, 44.62], [-6.88, 4.91, 42.41], [-9.47, 4.9, 42.41], [-6.83, 1.19, 40.22], [-6.1, 6.15, 40.22], [-6.88, 4.91, 38.04], [-6.05, 2.42, 38.04], [-6.83, 1.19, 35.85], [-6.1, 6.15, 35.85], [-6.88, 4.91, 33.67], [-9.47, 4.9, 33.67], [-6.86, 1.17, 31.52], [-6.07, 6.14, 31.49], [-6.85, 4.97, 29.27], [-9.44, 4.95, 29.41], [-6.98, 0.83, 27.53], [-6.28, 5.91, 26.89], [-3.74, 5.77, 48.49], [-2.8, 3.47, 49.23], [-3.46, 2.44, 46.87], [-6.06, 2.43, 46.74], [-3.51, 6.13, 44.56], [-2.69, 3.63, 44.62], [-3.45, 2.43, 42.41], [-6.05, 2.42, 42.41], [-3.5, 6.15, 40.22], [-2.67, 3.66, 40.22], [-3.45, 2.43, 38.04], [-2.72, 7.39, 38.04], [-3.5, 6.15, 35.85], [-2.67, 3.66, 35.85], [-3.45, 2.43, 33.67], [-6.05, 2.42, 33.67], [-3.47, 6.15, 31.47], [-2.68, 3.65, 31.48], [-3.49, 2.41, 29.31], [-6.08, 2.44, 29.36], [-3.72, 5.85, 27.37], [-2.71, 3.5, 27.12], [-0.32, 3.29, 48.49], [-9.55, 0.99, 49.23], [-0.13, 7.4, 46.87], [-2.73, 7.39, 46.74], [-0.08, 3.65, 44.56], [-9.44, 1.15, 44.62], [-0.12, 7.39, 42.41], [-2.72, 7.39, 42.41], [-0.08, 3.67, 40.22], [-9.43, 1.18, 40.22], [-0.12, 7.39, 38.04], [-9.47, 4.9, 38.04], [-0.08, 3.67, 35.85], [-9.43, 1.18, 35.85], [-0.12, 7.39, 33.67], [-2.72, 7.39, 33.67], [-0.09, 3.65, 31.52], [-9.46, 1.16, 31.43], [-0.13, 7.4, 29.17], [-2.73, 7.38, 29.26], [-0.15, 3.57, 27.41], [-9.48, 1.16, 26.91]], "largest_force_eV_per_A": 0.077}, "notes_on_the_results": {"warnings": ["r²SCAN all but closes InAs's gap, so its edges are less sure.", "The joined cell has rearranged, moving an atom of O in ScNbO₄ by 1.9 Å, and another search could end elsewhere.", "The crystals have begun to react or mix, and the values include that. These atoms have lost at least half of their shortest bonds to their own crystal, and are bonded to the other: 1 O of ScNbO₄ (from Sc to In)."]}, "run_times": ["structure search with the learned potential PET-MAD and D3 (186 atoms): 537 s on 16 vCPUs (AMD EPYC).", "r²SCAN+rVV10 potentials and edges of a bulk crystal in our DFT code, 2 runs (2 to 12 atoms): 4 to 5 s each on 16 vCPUs (AMD EPYC).", "HSE06 band edges of a bulk crystal in our DFT code, 2 runs (2 to 12 atoms): 6 to 7 s each on 16 vCPUs (AMD EPYC).", "r²SCAN+rVV10 relaxation of a slab in our DFT code, 3 runs (66 to 186 atoms): 73 to 634 s each on 16 vCPUs (AMD EPYC).", "r²SCAN+rVV10 single point of a slab in our DFT code, 3 runs (66 to 186 atoms): 67 to 271 s each on 16 vCPUs (AMD EPYC)."]}